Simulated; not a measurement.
{"material": "Pnnm RuP₂(010) on Cmcm Ta₃N₅(001)", "family": "junctions of semiconductors and insulators", "design": {"substrate": "Ta3N5", "film": "RuP2", "fit": 1}, "method": "One abrupt interface between two stoichiometric slabs in vacuum, at 0 K, with the film strained to the substrate. Indices are on the axes of each space group's standard setting. Each crystal was relaxed beforehand in r²SCAN+rVV10 in VASP. The learned potential PET-MAD ranked its faces and endings, and with D3 chose the arrangement, and but for magnetic metals and some other magnets set the film's thinning and inner displacements and each slab's far face, which DFT holds as they are. r²SCAN+rVV10 in our DFT code (PAW, 480 eV, dipole correction) relaxed up to 6 Å on each side of the interface, and the same atoms of each slab alone, for up to three pairs of endings. The values are those of the pair with the highest work of separation less the cost of its two cuts, which is the potential's less what the bare slabs gain in DFT. Band edges are those of the unstrained bulk crystals in HSE06, plus any spin–orbit shift from r²SCAN in VASP, lined up by the atoms' potentials in each slab's middle, and followed to the interface along any field there.", "check_against_measurements": {"summary": "The valence offsets were compared with published measurements on 103 pairs, whatever face was measured, and the conduction offsets on 40, many of them derived from measured gaps. They were 0.91 and 0.93 eV off (root mean square). Half of the valence offsets were within 0.38 eV, but 19 missed by over 1 eV, and the worst by 3.9 eV. Sorted afterwards, those with a face that is said to be made neutral by a partly filled plane, or with a warning of a field, did no better than predicting no change, and those with a gap of over 6 eV were about 1.2 eV off. The work and the dipole are unchecked. About a fifth of the library was added after this comparison: most of its magnets, ordered alloys and semimetals, every crystal of over 24 atoms, and those with Pr, Nd or a noble gas.", "properties": {"valence offset": {"bar": "missed, with a mean error in a change of 0.92 eV, against a bar of 0.35 and 1.76 for predicting no change", "least_change_taken_as_resolved": "0.95 eV"}, "conduction offset": {"bar": "missed, with a mean error in a change of 0.70 eV, against a bar of 0.35 and 1.42 for predicting no change", "least_change_taken_as_resolved": "0.95 eV"}}}, "known_limit": "Our DFT code often warns that a k-mesh, which is shifted off Γ, lacks the crystal's symmetry. For 107 bulk crystals with that warning, the HSE06 gaps were within 0.1 eV of VASP's. Its effect on the slabs is untested.", "warnings": ["Nothing tests how far the two crystals would react in time, or whether this interface could be grown. Other faces, endings or oxygen contents can give very different values."], "caution": "Some of these results are doubtful; see the notes after them.", "substrate": {"formula": "Ta3N5", "space_group": "Cmcm", "lattice_lengths_A": [3.874, 10.24, 10.272], "face": "(001)", "cells_in_the_ending": 1, "outer_planes_before_relaxing": "TaN, N at 0.6 Å, TaN at 2.0 Å", "on_the_relaxed_bare_face": "each element's outermost atom lies at a depth of 0.0 Å for N and 0.2 Å for Ta", "hse06_gap_eV": 2.24, "r2scan_rvv10_gap_without_spin_orbit_coupling_eV": 1.58, "spin_orbit_coupling_included": true, "bare_ionisation_energy_eV": 5.39, "bare_electron_affinity_eV": 3.15}, "film": {"formula": "RuP2", "space_group": "Pnnm", "lattice_lengths_A": [5.105, 5.891, 2.889], "face": "(010)", "cells_in_the_ending": 1, "outer_planes_before_relaxing": "P, Ru at 0.7 Å, P at 1.5 Å, P at 2.9 Å", "on_the_relaxed_bare_face": "each element's outermost atom lies at a depth of 0.0 Å for P and 0.9 Å for Ru", "note": "The lattice lengths are the unstrained crystal's, and the bare levels the strained film's.", "hse06_gap_eV": 1.05, "r2scan_rvv10_gap_without_spin_orbit_coupling_eV": 0.61, "spin_orbit_coupling_included": true, "bare_ionisation_energy_eV": 6.24, "bare_electron_affinity_eV": 5.19}, "fit": "4 cells of RuP₂(010) on 3 of Ta₃N₅(001), with [102] along [310], in 59.5 Å² and 216 atoms; the film is strained by +0.6% and +0.3% in the plane and +0.0% along its normal", "values": {"valence_offset_eV": 0.95, "conduction_offset_eV": -0.24, "work_of_separation_J_per_m2": 1.8, "shortest_distance_across_A": 1.67, "interface_dipole_eV": 1.8, "alignment": "straddling (type I), with the lower conduction edge in RuP₂ and the higher valence edge in RuP₂"}, "standard_errors": {}, "definitions": {"valence_offset_eV": "The film's valence edge less the substrate's.", "conduction_offset_eV": "The film's conduction edge less the substrate's.", "work_of_separation_J_per_m2": "The energy to part the interface into two relaxed slabs, with the film still strained.", "shortest_distance_across_A": "The shortest distance between an atom of the substrate and one of the film.", "interface_dipole_eV": "How far joining raises the film's levels against the substrate's, from where a common vacuum level puts them."}, "search": ["the learned potential PET-MAD, with D3's dispersion, relaxed 32 placings, and has a work of separation of 1.84 J/m² for this one", "Ta₃N₅ ends, before relaxing and in one cell of its face, in TaN, N at 0.6 Å, TaN at 2.0 Å", "RuP₂ ends, before relaxing and in one cell of its face, in P, Ru at 0.7 Å, P at 1.5 Å, P at 2.9 Å"], "other_endings": [], "bonding": "shortest distance across 1.67 Å (P–N, the film's atom first); contacts within 1.17 times their covalent radii and 0.7 Å of both atoms' shortest: P–N 1.7 per nm² at 1.67 Å, Ru–N 3.4 per nm² at 2.32 Å, P–Ta 5.0 per nm² at 2.47–2.51 Å", "structure": {"cell_A": [[5.811, 5.12, 0.0], [-5.811, 5.12, 0.0], [0.0, 0.0, 61.44]], "symbols": "Ta N N Ta N N N Ta Ta N N Ta N N N Ta Ta N N Ta N N N Ta Ta N N Ta N N N Ta Ta N N Ta N N N Ta Ta N N Ta N N N Ta Ta N N Ta N N N Ta Ta N N Ta N N N Ta Ta N N Ta N N N Ta Ta N N Ta N N N Ta Ta N N Ta N N N Ta Ta N N Ta N N N Ta Ta N N Ta N N N Ta Ta N N Ta N N N Ta Ta N N Ta N N N Ta P Ru P P Ru P P Ru P P Ru P P Ru P P Ru P P Ru P P Ru P P Ru P P Ru P P Ru P P Ru P P Ru P P Ru P P Ru P P Ru P P Ru P P Ru P P Ru P P Ru P P Ru P P Ru P P Ru P P Ru P P Ru P P Ru P P Ru P P Ru P P Ru P P Ru P P Ru P P Ru P", "substrate_atoms": 120, "positions_from_the_learned_potential_A": [[1.93, 6.58, 6.95], [-0.0, 7.14, 6.68], [-0.0, 9.94, 7.41], [-0.0, 8.36, 8.51], [1.94, 7.63, 8.62], [0.0, 9.78, 10.02], [-0.0, 7.11, 10.42], [1.94, 6.5, 10.62], [0.0, 8.87, 11.83], [1.94, 8.28, 11.97], [1.94, 5.6, 12.44], [1.94, 7.14, 13.78], [-0.0, 7.81, 13.78], [1.94, 5.6, 15.13], [1.94, 8.28, 15.59], [0.0, 8.87, 15.73], [1.94, 6.49, 16.97], [0.0, 7.08, 17.11], [-0.0, 9.76, 17.57], [-0.0, 8.22, 18.92], [1.94, 7.55, 18.92], [-0.0, 9.76, 20.26], [0.0, 7.08, 20.73], [1.94, 6.49, 20.87], [0.0, 8.87, 22.1], [1.94, 8.28, 22.24], [1.94, 5.6, 22.71], [1.94, 7.14, 24.05], [-0.0, 7.81, 24.05], [1.94, 5.6, 25.4], [1.94, 8.28, 25.87], [0.0, 8.87, 26.01], [1.95, 6.5, 27.21], [0.01, 7.1, 27.36], [0.04, 9.78, 27.87], [0.01, 8.27, 29.3], [2.01, 7.55, 29.21], [-0.1, 9.52, 30.79], [0.01, 6.64, 30.6], [1.89, 6.28, 30.8], [-1.94, 6.58, 6.95], [1.93, 2.02, 6.68], [1.94, 4.82, 7.41], [1.94, 3.24, 8.51], [-1.94, 7.63, 8.62], [1.94, 4.66, 10.02], [1.94, 1.99, 10.42], [-1.93, 6.5, 10.62], [1.94, 3.75, 11.83], [-1.94, 8.28, 11.97], [-1.94, 5.6, 12.44], [-1.94, 7.14, 13.78], [1.94, 2.69, 13.78], [-1.94, 5.6, 15.13], [-1.94, 8.28, 15.59], [1.94, 3.75, 15.73], [-1.94, 6.49, 16.97], [1.94, 1.96, 17.11], [1.94, 4.64, 17.57], [1.94, 3.1, 18.92], [-1.94, 7.55, 18.92], [1.94, 4.64, 20.26], [1.94, 1.96, 20.73], [-1.94, 6.49, 20.87], [1.94, 3.75, 22.1], [-1.94, 8.28, 22.24], [-1.94, 5.6, 22.71], [-1.94, 7.14, 24.05], [1.94, 2.69, 24.05], [-1.94, 5.6, 25.4], [-1.94, 8.28, 25.87], [1.94, 3.75, 26.01], [-1.93, 6.56, 27.19], [1.93, 1.98, 27.36], [1.9, 4.66, 27.87], [1.93, 3.15, 29.3], [-1.94, 7.65, 29.1], [2.04, 4.4, 30.79], [-3.88, 6.64, 30.6], [-1.94, 6.27, 30.66], [-0.0, 1.46, 6.95], [-1.94, 2.02, 6.68], [-1.94, 4.82, 7.41], [-1.94, 3.24, 8.51], [-0.0, 2.51, 8.62], [-1.94, 4.66, 10.02], [-1.94, 1.99, 10.42], [0.0, 1.38, 10.62], [-1.94, 3.75, 11.83], [-0.0, 3.16, 11.97], [0.0, 0.48, 12.44], [0.0, 2.02, 13.78], [-1.94, 2.69, 13.78], [0.0, 0.48, 15.13], [-0.0, 3.16, 15.59], [-1.94, 3.75, 15.73], [-0.0, 1.37, 16.97], [-1.94, 1.96, 17.11], [-1.94, 4.64, 17.57], [-1.94, 3.1, 18.92], [0.0, 2.43, 18.92], [-1.94, 4.64, 20.26], [-1.94, 1.96, 20.73], [-0.0, 1.37, 20.87], [-1.94, 3.75, 22.1], [-0.0, 3.16, 22.24], [0.0, 0.48, 22.71], [0.0, 2.02, 24.05], [-1.94, 2.69, 24.05], [0.0, 0.48, 25.4], [-0.0, 3.16, 25.87], [-1.94, 3.75, 26.01], [0.0, 1.38, 27.21], [-1.94, 1.98, 27.33], [-1.93, 4.69, 27.88], [-1.94, 3.25, 29.23], [-0.08, 2.43, 29.21], [-1.94, 4.41, 30.73], [-1.94, 1.78, 31.32], [0.05, 1.16, 30.8], [2.42, 4.97, 54.76], [0.96, 6.67, 53.96], [-3.39, 3.29, 53.32], [0.97, 5.87, 51.87], [-3.39, 4.15, 51.1], [0.97, 7.55, 50.39], [2.42, 4.98, 48.92], [0.97, 6.71, 48.18], [-3.39, 3.32, 47.44], [0.97, 5.88, 45.97], [-3.39, 4.15, 45.23], [0.97, 7.54, 44.49], [2.42, 4.98, 43.03], [0.97, 6.71, 42.29], [-3.39, 3.32, 41.54], [0.97, 5.88, 40.08], [-3.39, 4.15, 39.34], [0.97, 7.54, 38.6], [2.42, 4.97, 37.12], [0.97, 6.7, 36.41], [-3.38, 3.31, 35.68], [0.98, 5.8, 34.26], [-3.36, 4.11, 33.6], [1.12, 7.47, 32.9], [5.32, 4.97, 54.76], [3.87, 6.67, 53.96], [-0.49, 3.29, 53.32], [3.88, 5.87, 51.87], [-0.48, 4.15, 51.1], [-1.93, 2.43, 50.39], [5.33, 4.98, 48.92], [3.87, 6.71, 48.18], [-0.48, 3.32, 47.44], [3.87, 5.88, 45.97], [-0.48, 4.15, 45.23], [-1.94, 2.42, 44.49], [5.33, 4.98, 43.03], [3.87, 6.71, 42.29], [-0.48, 3.32, 41.54], [3.87, 5.88, 40.08], [-0.48, 4.15, 39.34], [-1.94, 2.42, 38.6], [5.33, 4.97, 37.12], [3.87, 6.68, 36.39], [-0.49, 3.31, 35.68], [3.88, 5.77, 34.2], [-0.51, 4.11, 33.6], [-1.94, 2.41, 32.86], [-0.49, 4.97, 54.76], [-1.94, 6.67, 53.96], [-0.49, 8.41, 53.32], [-1.93, 5.87, 51.87], [-0.48, 9.27, 51.1], [-1.93, 7.55, 50.39], [-0.48, 4.98, 48.92], [-1.94, 6.71, 48.18], [-0.48, 8.44, 47.44], [-1.94, 5.88, 45.97], [-0.48, 9.27, 45.23], [-1.94, 7.54, 44.49], [-0.48, 4.98, 43.03], [-1.94, 6.71, 42.29], [-0.48, 8.44, 41.54], [-1.94, 5.88, 40.08], [-0.48, 9.27, 39.34], [-1.94, 7.54, 38.6], [-0.49, 4.99, 37.15], [-1.94, 6.72, 36.42], [-0.48, 8.42, 35.62], [-1.93, 5.85, 34.28], [-0.44, 9.15, 33.46], [-1.94, 7.47, 32.86], [-3.39, 4.97, 54.76], [0.96, 1.55, 53.96], [2.42, 3.29, 53.32], [-4.84, 5.87, 51.87], [2.42, 4.15, 51.1], [0.97, 2.43, 50.39], [-3.39, 4.98, 48.92], [0.97, 1.59, 48.18], [2.42, 3.32, 47.44], [-4.84, 5.88, 45.97], [2.42, 4.15, 45.23], [0.97, 2.42, 44.49], [-3.39, 4.98, 43.03], [0.97, 1.59, 42.29], [2.42, 3.32, 41.54], [-4.84, 5.88, 40.08], [2.42, 4.15, 39.34], [0.97, 2.42, 38.6], [-3.38, 4.99, 37.15], [0.96, 1.58, 36.41], [2.41, 3.3, 35.62], [-4.85, 5.79, 34.26], [2.38, 4.03, 33.46], [0.82, 2.36, 32.9]], "relaxed_positions_A": [[1.93, 6.58, 6.95], [-0.0, 7.14, 6.68], [-0.0, 9.94, 7.41], [-0.0, 8.36, 8.51], [1.94, 7.63, 8.62], [0.0, 9.78, 10.02], [-0.0, 7.11, 10.42], [1.94, 6.5, 10.62], [0.0, 8.87, 11.83], [1.94, 8.28, 11.97], [1.94, 5.6, 12.44], [1.94, 7.14, 13.78], [0.0, 7.81, 13.78], [1.94, 5.6, 15.13], [1.94, 8.28, 15.59], [0.0, 8.87, 15.73], [1.94, 6.49, 16.97], [0.0, 7.08, 17.11], [0.0, 9.76, 17.57], [0.0, 8.22, 18.92], [1.94, 7.55, 18.92], [0.0, 9.76, 20.26], [0.0, 7.08, 20.73], [1.94, 6.49, 20.87], [0.0, 8.87, 22.1], [1.94, 8.28, 22.24], [1.94, 5.6, 22.71], [1.94, 7.14, 24.05], [0.0, 7.81, 24.05], [1.94, 5.6, 25.4], [1.94, 8.28, 25.87], [0.0, 8.87, 26.01], [1.95, 6.52, 27.21], [0.02, 7.09, 27.29], [0.01, 9.8, 27.92], [0.02, 8.24, 29.23], [2.01, 7.56, 29.12], [-0.06, 9.26, 30.85], [0.01, 6.38, 30.31], [1.86, 6.04, 30.54], [-1.94, 6.58, 6.95], [1.93, 2.02, 6.68], [1.94, 4.82, 7.41], [1.94, 3.24, 8.51], [-1.94, 7.63, 8.62], [1.94, 4.66, 10.02], [1.94, 1.99, 10.42], [-1.93, 6.5, 10.62], [1.94, 3.75, 11.83], [-1.94, 8.28, 11.97], [-1.94, 5.6, 12.44], [-1.94, 7.14, 13.78], [1.94, 2.69, 13.78], [-1.94, 5.6, 15.13], [-1.94, 8.28, 15.59], [1.94, 3.75, 15.73], [-1.94, 6.49, 16.97], [1.94, 1.96, 17.11], [1.94, 4.64, 17.57], [1.94, 3.1, 18.92], [-1.94, 7.55, 18.92], [1.94, 4.64, 20.26], [1.94, 1.96, 20.73], [-1.94, 6.49, 20.87], [1.94, 3.75, 22.1], [-1.94, 8.28, 22.24], [-1.94, 5.6, 22.71], [-1.94, 7.14, 24.05], [1.94, 2.69, 24.05], [-1.94, 5.6, 25.4], [-1.94, 8.28, 25.87], [1.94, 3.75, 26.01], [-1.94, 6.54, 27.21], [1.92, 1.97, 27.29], [1.93, 4.68, 27.92], [1.92, 3.12, 29.23], [-1.94, 7.64, 29.03], [2.0, 4.14, 30.85], [-3.89, 6.38, 30.31], [-1.94, 6.1, 30.49], [-0.0, 1.46, 6.95], [-1.94, 2.02, 6.68], [-1.94, 4.82, 7.41], [-1.94, 3.24, 8.51], [-0.0, 2.51, 8.62], [-1.94, 4.66, 10.02], [-1.94, 1.99, 10.42], [0.0, 1.38, 10.62], [-1.94, 3.75, 11.83], [0.0, 3.16, 11.97], [0.0, 0.48, 12.44], [0.0, 2.02, 13.78], [-1.94, 2.69, 13.78], [0.0, 0.48, 15.13], [0.0, 3.16, 15.59], [-1.94, 3.75, 15.73], [0.0, 1.37, 16.97], [-1.94, 1.96, 17.11], [-1.94, 4.64, 17.57], [-1.94, 3.1, 18.92], [0.0, 2.43, 18.92], [-1.94, 4.64, 20.26], [-1.94, 1.96, 20.73], [0.0, 1.37, 20.87], [-1.94, 3.75, 22.1], [0.0, 3.16, 22.24], [0.0, 0.48, 22.71], [0.0, 2.02, 24.05], [-1.94, 2.69, 24.05], [0.0, 0.48, 25.4], [0.0, 3.16, 25.87], [-1.94, 3.75, 26.01], [-0.01, 1.4, 27.21], [-1.94, 1.99, 27.29], [-1.94, 4.7, 27.97], [-1.94, 3.2, 29.28], [-0.07, 2.44, 29.12], [-1.94, 4.24, 30.9], [-1.94, 1.57, 31.05], [0.07, 0.92, 30.54], [2.42, 4.78, 54.49], [0.96, 6.49, 53.69], [-3.39, 3.1, 53.04], [0.97, 5.68, 51.6], [-3.39, 3.96, 50.83], [0.97, 7.37, 50.12], [2.42, 4.8, 48.65], [0.97, 6.53, 47.91], [-3.39, 3.13, 47.16], [0.97, 5.69, 45.7], [-3.39, 3.97, 44.96], [0.97, 7.36, 44.22], [2.42, 4.8, 42.76], [0.97, 6.53, 42.02], [-3.39, 3.13, 41.27], [0.97, 5.69, 39.81], [-3.39, 3.97, 39.07], [0.97, 7.36, 38.33], [2.41, 4.79, 36.86], [0.97, 6.51, 36.15], [-3.37, 3.12, 35.41], [0.94, 5.6, 34.0], [-3.3, 3.9, 33.32], [1.17, 7.26, 32.63], [5.32, 4.78, 54.49], [3.87, 6.49, 53.69], [-0.49, 3.1, 53.04], [3.88, 5.68, 51.6], [-0.48, 3.96, 50.83], [-1.93, 2.25, 50.12], [5.33, 4.8, 48.65], [3.87, 6.53, 47.91], [-0.48, 3.13, 47.16], [3.87, 5.69, 45.7], [-0.48, 3.97, 44.96], [-1.94, 2.24, 44.22], [5.33, 4.8, 42.76], [3.87, 6.53, 42.02], [-0.48, 3.13, 41.27], [3.87, 5.69, 39.81], [-0.48, 3.97, 39.07], [-1.94, 2.24, 38.33], [5.34, 4.79, 36.86], [3.87, 6.48, 36.12], [-0.5, 3.12, 35.41], [3.87, 5.45, 33.89], [-0.57, 3.9, 33.32], [-1.94, 2.12, 32.63], [-0.49, 4.78, 54.49], [-1.94, 6.49, 53.69], [-0.49, 8.22, 53.04], [-1.93, 5.68, 51.6], [-0.48, 9.08, 50.83], [-1.93, 7.37, 50.12], [-0.48, 4.8, 48.65], [-1.94, 6.53, 47.91], [-0.48, 8.25, 47.16], [-1.94, 5.69, 45.7], [-0.48, 9.09, 44.96], [-1.94, 7.36, 44.22], [-0.48, 4.8, 42.76], [-1.94, 6.53, 42.02], [-0.48, 8.25, 41.27], [-1.94, 5.69, 39.81], [-0.48, 9.09, 39.07], [-1.94, 7.36, 38.33], [-0.5, 4.83, 36.89], [-1.94, 6.57, 36.14], [-0.44, 8.25, 35.33], [-1.94, 5.71, 33.99], [-0.23, 8.98, 33.15], [-1.94, 7.4, 32.59], [-3.39, 4.78, 54.49], [0.96, 1.37, 53.69], [2.42, 3.1, 53.04], [-4.84, 5.68, 51.6], [2.42, 3.96, 50.83], [0.97, 2.25, 50.12], [-3.39, 4.8, 48.65], [0.97, 1.41, 47.91], [2.42, 3.13, 47.16], [-4.84, 5.69, 45.7], [2.42, 3.97, 44.96], [0.97, 2.24, 44.22], [-3.39, 4.8, 42.76], [0.97, 1.41, 42.02], [2.42, 3.13, 41.27], [-4.84, 5.69, 39.81], [2.42, 3.97, 39.07], [0.97, 2.24, 38.33], [-3.37, 4.83, 36.89], [0.97, 1.39, 36.15], [2.38, 3.13, 35.33], [-4.82, 5.6, 34.0], [2.17, 3.86, 33.15], [0.76, 2.14, 32.63]], "largest_force_eV_per_A": 0.044}, "notes_on_the_results": {"warnings": ["The joined cell has next to no gap in r²SCAN, so the offsets depend on how the states there are filled."]}, "run_times": ["structure search with the learned potential PET-MAD and D3 (216 atoms): 280 s on 16 vCPUs (Intel Xeon).", "r²SCAN+rVV10 potentials and edges of a bulk crystal in our DFT code, 2 runs (6 to 16 atoms): 6 s each on 16 vCPUs (AMD EPYC).", "HSE06 band edges of a bulk crystal in our DFT code, 2 runs (6 to 16 atoms): 5 to 13 s each on 16 vCPUs (AMD EPYC).", "r²SCAN+rVV10 relaxation of a slab in our DFT code, 3 runs (96 to 216 atoms): 79 to 1,215 s each on 16 vCPUs (AMD EPYC).", "r²SCAN+rVV10 single point of a slab in our DFT code (216 atoms): 463 s on 60 vCPUs (Intel Xeon).", "r²SCAN+rVV10 single point of a slab in our DFT code, 2 runs (96 to 120 atoms): 72 to 189 s each on 16 vCPUs (AMD EPYC, Intel Xeon)."]}